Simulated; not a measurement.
{"material": "amorphous Al₆₆Y₂₁Ta₁₃ oxide", "family": "silicate, aluminate and oxynitride glasses", "design": {"Al": 66, "Mg": 0, "Sr": 0, "La": 0, "Y": 21, "Sc": 0, "Ta": 13, "Ti": 0, "nitrogen": 0}, "nominal_atomic_percent": {"Al": 25.09, "Y": 7.99, "Ta": 4.94, "O": 61.98}, "method": "One small cell of this glass, which a learned potential quenched from the melt. r²SCAN in the DFT code relaxed the atoms without spin, in a cell whose volume the potential had set, and HSE06 was run on the result. A gap lies between a cell's highest filled and lowest empty levels at Γ, so tail and defect states count. The formation energy is from the elements' crystals and O₂ and N₂ molecules, with no correction. The quench is many orders of magnitude faster than any real melt's, and the glass has no hydrogen or pores, so a deposited film may be denser or lighter. This composition may crystallise or unmix when it is really melted.", "check_against_measurements": "None of these values has been checked against measurements.", "atoms_in_the_cell": {"Al": 20, "O": 49, "Ta": 4, "Y": 6}, "shows_crystalline_order": false, "formation_energy_ev_per_atom": -3.257, "r2scan_gap_ev": 4.27, "hse06_gap_ev": 5.442, "relaxation": {"converged": true, "steps": 6, "energy_change_ev": -0.134, "largest_force_left_ev_per_angstrom": 0.044}, "structure_from_the_learned_potential": {"cubic_cell_side_angstrom": 9.917, "positions_angstrom": {"Al": [[9.004, 0.918, 3.675], [1.689, 9.699, 4.956], [7.333, 3.248, 8.402], [4.356, 3.811, 9.482], [2.799, 5.785, 8.521], [1.936, 8.93, 8.226], [4.992, 7.459, 1.861], [9.619, 8.391, 6.967], [6.868, 8.498, 4.467], [9.65, 7.792, 3.206], [9.104, 7.905, 0.082], [1.973, 4.162, 1.286], [0.934, 5.624, 6.154], [4.623, 8.49, 8.621], [8.237, 5.837, 5.288], [2.967, 5.769, 3.712], [3.055, 1.318, 0.402], [6.95, 0.405, 6.905], [9.834, 4.863, 9.11], [6.589, 2.776, 5.254]], "O": [[7.22, 2.203, 6.931], [4.073, 4.769, 7.889], [4.675, 8.568, 0.49], [6.236, 0.007, 5.344], [1.882, 4.603, 2.964], [3.585, 9.693, 7.715], [3.255, 0.592, 5.167], [4.428, 3.348, 1.373], [8.445, 9.076, 3.69], [1.853, 0.121, 9.649], [3.975, 2.106, 8.944], [2.955, 7.52, 8.661], [5.762, 6.016, 1.19], [8.122, 2.118, 4.58], [9.43, 1.885, 2.297], [6.052, 9.708, 8.317], [3.37, 7.009, 2.474], [0.498, 1.015, 4.728], [6.92, 7.077, 5.462], [0.271, 8.165, 8.616], [9.77, 4.392, 5.463], [8.972, 6.255, 3.683], [5.663, 8.35, 3.208], [4.655, 5.2, 3.88], [6.15, 4.083, 9.53], [1.184, 5.354, 7.929], [7.493, 1.763, 9.464], [6.275, 0.661, 1.774], [3.279, 0.498, 1.952], [8.661, 6.13, 9.424], [9.49, 6.81, 6.233], [5.638, 2.624, 3.715], [8.586, 9.768, 6.89], [1.897, 2.533, 0.723], [9.178, 3.361, 8.451], [7.149, 5.011, 7.623], [1.292, 8.55, 3.67], [2.99, 5.007, 0.152], [7.018, 4.498, 5.113], [5.548, 7.036, 8.115], [0.261, 4.416, 0.849], [1.321, 8.986, 6.528], [8.837, 9.713, 0.434], [0.17, 7.632, 1.507], [7.265, 7.931, 0.09], [7.436, 4.148, 2.198], [2.459, 5.987, 5.392], [4.888, 2.685, 6.172], [1.837, 2.223, 7.008]], "Ta": [[3.549, 1.587, 6.922], [6.933, 0.055, 0.211], [6.7, 6.046, 9.28], [5.643, 4.154, 2.553]], "Y": [[9.805, 1.785, 0.247], [2.204, 8.557, 1.532], [5.343, 5.518, 6.202], [9.624, 2.328, 6.331], [4.833, 0.606, 3.457], [9.401, 4.057, 3.07]]}}, "structure_relaxed_by_dft": {"cubic_cell_side_angstrom": 9.917, "positions_angstrom": {"Al": [[9.012, 0.92, 3.666], [1.686, 9.687, 4.976], [7.325, 3.228, 8.405], [4.355, 3.794, 9.477], [2.813, 5.777, 8.546], [1.938, 8.914, 8.251], [5.025, 7.486, 1.828], [9.622, 8.393, 6.994], [6.867, 8.511, 4.46], [9.622, 7.782, 3.228], [9.066, 7.884, 0.099], [1.962, 4.14, 1.288], [0.951, 5.636, 6.145], [4.652, 8.516, 8.612], [8.231, 5.847, 5.315], [2.979, 5.794, 3.679], [3.039, 1.308, 0.406], [6.981, 0.4, 6.902], [9.832, 4.849, 9.096], [6.605, 2.776, 5.24]], "O": [[7.238, 2.206, 6.908], [4.078, 4.769, 7.881], [4.815, 8.671, 0.468], [6.26, 0.04, 5.329], [1.867, 4.641, 2.951], [3.57, 9.681, 7.729], [3.264, 0.563, 5.183], [4.422, 3.327, 1.381], [8.449, 9.083, 3.717], [1.823, 0.114, 9.664], [3.977, 2.079, 8.947], [2.976, 7.519, 8.728], [5.707, 5.99, 1.152], [8.162, 2.168, 4.557], [9.477, 1.879, 2.295], [6.058, 9.717, 8.285], [3.388, 7.045, 2.429], [0.499, 1.007, 4.743], [6.916, 7.095, 5.471], [0.263, 8.161, 8.648], [9.775, 4.406, 5.462], [8.95, 6.25, 3.703], [5.662, 8.354, 3.207], [4.68, 5.243, 3.851], [6.142, 4.062, 9.514], [1.195, 5.364, 7.93], [7.469, 1.735, 9.463], [6.339, 0.677, 1.821], [3.267, 0.481, 1.96], [8.652, 6.108, 9.412], [9.503, 6.824, 6.236], [5.63, 2.634, 3.718], [8.624, 9.794, 6.915], [1.876, 2.517, 0.719], [9.171, 3.348, 8.44], [7.136, 5.009, 7.631], [1.277, 8.537, 3.686], [2.989, 4.971, 0.158], [7.003, 4.511, 5.112], [5.547, 7.032, 8.111], [0.256, 4.414, 0.839], [1.324, 8.974, 6.553], [8.785, 9.686, 0.475], [0.129, 7.619, 1.529], [7.248, 7.9, 0.082], [7.421, 4.154, 2.182], [2.475, 6.011, 5.367], [4.883, 2.685, 6.167], [1.885, 2.244, 6.989]], "Ta": [[3.565, 1.572, 6.909], [6.892, 0.04, 0.231], [6.686, 6.042, 9.27], [5.636, 4.145, 2.541]], "Y": [[9.774, 1.739, 0.236], [2.144, 8.561, 1.556], [5.328, 5.528, 6.174], [9.621, 2.335, 6.31], [4.825, 0.609, 3.444], [9.383, 4.073, 3.052]]}}, "run_times": ["a learned potential's quench at 7 K/ps in LAMMPS, 4 melts to a run, 4 runs (399 to 400 atoms): 4,718 to 4,867 s each on 4 vCPUs (AMD EPYC).", "a learned potential's quench of 6 small cells in LAMMPS (79 atoms): 290 s on 4 vCPUs (AMD EPYC).", "r²SCAN relaxation, 6 runs (79 atoms): 18 to 55 s each on 16 vCPUs (AMD EPYC, Intel Xeon).", "r²SCAN single point, 6 runs (79 atoms): 7 to 10 s each on 16 vCPUs (AMD EPYC, Intel Xeon).", "HSE06 single point, 6 runs (79 atoms): 12 to 28 s each on 16 vCPUs (AMD EPYC, Intel Xeon)."]}